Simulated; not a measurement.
{"series": "Adsorption of Hacac on bare TiO₂ and SrTiO₃", "what_changes": "the form and face", "about": "These values are gathered from the members' own records, and the series may have further members that aren't given here. A pair of members is compared in the methods that have both. The methods disagree on it if two put it in opposite orders, each by more than any stated margin, and it's otherwise too close to tell if one is within that margin. Signs are counted likewise. A percentage is null where the mean size is within the margin. Agreement between methods doesn't show that they're right.", "quantities": [{"quantity": "adsorption energy, in eV", "methods_and_checks": ["Plane-wave PAW DFT, with one adsorbate in a periodic slab's cell. A learned potential proposed the poses, r²SCAN+rVV10 relaxed the best, and the other functionals took its lowest structure, which they relaxed again on metals and left as it was elsewhere, so another form may be lower in them. Each value is for the lowest structure found in which the adsorbate stays whole, counted from the clean slab and the free adsorbate, and is negative for binding. A member that reacted in every start, or in effect in its lowest structure, is missing. Reactions weren't searched for and no barrier was calculated, so a member with no remark on a lower product may be only metastable too. Members can also differ in their cell, as each one's coverage shows, and unlike surfaces in their slab's thickness and in how fully they're ended."], "members": [{"member": "bare rutile TiO₂(110)", "note": "0.9 per nm²; O bonded to the surface's Ti at 2.16 Å; the search also met a lower product of a reaction, at -2.30 eV in r²SCAN+rVV10", "r²SCAN+rVV10": -1.71, "rev-vdW-DF2": -1.39, "RPBE-D3": -1.26, "HSE06-D3": -1.7, "ωB97M-V": -1.8}, {"member": "bare anatase TiO₂(101)", "note": "0.9 per nm²; O bonded to the surface's Ti at 2.19 Å", "r²SCAN+rVV10": -1.31, "rev-vdW-DF2": -1.06, "RPBE-D3": -0.94, "HSE06-D3": -1.33, "ωB97M-V": -1.35}, {"member": "bare anatase TiO₂(001)", "note": "0.8 per nm²; O bonded to the surface's Ti at 1.86 Å, with 1 Ti–O bond of the slab opened; counted from a metastable form of the clean slab; the search also met a lower product of a reaction, at -3.17 eV in r²SCAN+rVV10", "r²SCAN+rVV10": -2.36, "rev-vdW-DF2": -1.97, "RPBE-D3": -1.63, "HSE06-D3": -2.55, "ωB97M-V": -2.47}, {"member": "bare tetragonal SrTiO₃(001), TiO₂-ended", "note": "0.8 per nm²; O bonded to the surface's Ti at 1.92 Å; the search also met a lower product of a reaction, at -2.46 eV in r²SCAN+rVV10", "r²SCAN+rVV10": -1.56, "rev-vdW-DF2": -1.25, "RPBE-D3": -1.1, "HSE06-D3": -1.79, "ωB97M-V": -1.81}, {"member": "bare tetragonal SrTiO₃(001), SrO-ended", "note": "0.8 per nm²; O bonded to the surface's Sr at 2.46 Å, with 1 Ti–O bond of the slab opened; the search also met a lower product of a reaction, at -2.52 eV in r²SCAN+rVV10", "r²SCAN+rVV10": -1.91, "rev-vdW-DF2": -1.65, "RPBE-D3": -1.59, "HSE06-D3": -2.16, "ωB97M-V": -2.12}], "agreement": {"margin": 0.05, "all methods": {"on_each_member's_sign": {"agree": 5, "disagree": 0}, "on_each_pair's_order": {"agree": 8, "disagree": 1, "too_close_to_tell": 1}}, "rev-vdW-DF2 against r²SCAN+rVV10": {"on_each_member's_sign": {"agree": 5, "disagree": 0}, "on_each_pair's_order": {"agree": 10, "disagree": 0}, "mean_difference": 0.306, "mean_absolute_difference_as_percent_of_the_mean_size": 17.3, "mean_absolute_difference_in_changes_between_members_as_percent_of_their_mean_size": 13.9}, "RPBE-D3 against r²SCAN+rVV10": {"on_each_member's_sign": {"agree": 5, "disagree": 0}, "on_each_pair's_order": {"agree": 9, "disagree": 0, "too_close_to_tell": 1}, "mean_difference": 0.466, "mean_absolute_difference_as_percent_of_the_mean_size": 26.3, "mean_absolute_difference_in_changes_between_members_as_percent_of_their_mean_size": 37.1}, "HSE06-D3 against r²SCAN+rVV10": {"on_each_member's_sign": {"agree": 5, "disagree": 0}, "on_each_pair's_order": {"agree": 9, "disagree": 1}, "mean_difference": -0.136, "mean_absolute_difference_as_percent_of_the_mean_size": 7.9, "mean_absolute_difference_in_changes_between_members_as_percent_of_their_mean_size": 29.8}, "ωB97M-V against r²SCAN+rVV10": {"on_each_member's_sign": {"agree": 5, "disagree": 0}, "on_each_pair's_order": {"agree": 9, "disagree": 0, "too_close_to_tell": 1}, "mean_difference": -0.14, "mean_absolute_difference_as_percent_of_the_mean_size": 7.9, "mean_absolute_difference_in_changes_between_members_as_percent_of_their_mean_size": 22.0}}}]}